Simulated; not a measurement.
{"property": "cleavage with guests", "host": "GaN", "host_structure": "wurtzite", "plane": "(0 0 0 1)", "guest": "H between sites", "coverage": "22.73 per nm², which is 2 in 1 of the plane's own cells", "series": ["The cleavage of wurtzite GaN on (0 0 0 1), with guests between sites, 2 in 1 cell", "The cleavage of wurtzite GaN on (0 0 0 1), with H between sites"], "definition": "The guests lie in an ordered sheet at the cut. The work of separation is the energy to part the crystal at a cut, per unit area, and so is the sum of the two new faces' energies. The rigid one moves the two sides apart with no atom relaxed, and the traction is its slope with the opening. The relaxed work's change for each guest is the guest's energy on the new face less that in the crystal, which is the segregation energy in Rice and Wang's theory of embrittlement. A negative one weakens the crystal. The number of guests is fixed, as in a fast fracture, and every cell is neutral. The relaxed work takes them from their lowest form in the crystal to their lowest on a face, and the rigid one parts the crystal as it has relaxed around them. The rigid values are those of one cut. The cut one layer further along, or one that leaves the guests on the other half, can be weaker. Other defects of the same atoms in the crystal, such as a guest on a host atom's site, with that atom pushed out, weren't searched, and may be lower. The z axis is the plane's normal, so a slab's upper face is (0 0 0 1).", "method": "r²SCAN in VASP 6.6.1 (a patched build), on 12 sites that are 15.6 Å thick, in a cell of 3.19 × 3.19 Å at 60°, with about 12.5 Å of vacuum once they're apart. The learned potential PET-MAD ranked the plane's cuts, of which r²SCAN's lowest was taken, and searched the clean faces for a reconstruction in this cell. It then relaxed the guest from a grid over the faces and from just under them, with the second on either face or in a molecule, and from the crystal's empty spheres and bonds near the cut, in 363 relaxations. r²SCAN relaxed the lowest forms, and every value and structure here is DFT's. In the crystal the plane's lattice and the cell's lean were held, and its height relaxed on the coarser mesh, so the traction at no opening isn't quite zero. Moments were tried with the guest on a face. Proposed forms in which a layer peels off were left out, since in a metastable crystal they begin another phase. So were clean faces on which the search's heat or hard shakes had put an atom on another element's site, or sunk one metal below another, which takes diffusion. The slab's middle, with 4 of its atoms, was held as in the crystal. The rest was relaxed on 48 k-points, and the energy is on 108 k-points, with Gaussian smearing of 0.1 eV and, where its faces differ, a dipole correction. A relaxation had that only if the slab has a gap and its two vacuum levels differ by over 1 eV. The closed cell has the same points in the plane, and its cut was opened by lengthening its third vector, with fewer points along that as it opens. All values are from plane waves to 600 eV and the PAW datasets Ga_h, N_GW_new and H_GW. Stresses were corrected for the basis's Pulay stress. Moments, parallel on each face, were tried on the atoms that lose bonds, in the rigid cut and in any low slab with a gap under 0.6 eV. A magnetic state is given if it's over 4 meV lower, so where moments are just setting in, a traction can be too high by a few per cent of the peak. PBEsol and r²SCAN+rVV10 repeated the key energies, and the traction at r²SCAN's peak, as single points on its structures, strained to their own lattices, but for r²SCAN+rVV10, which is on r²SCAN's. HSE06 repeated the relaxed work on the unstrained structures and 25 k-points, with r²SCAN's change to the finer mesh added. The other functionals had the starting moments of r²SCAN's magnetic states, and tried no others. Bader's charges are from critic2. Neighbours are listed out to 2.38 Å, or to 1.22 times the nearest one's distance if that is more, and gaps are those on the k-mesh. There is no spin–orbit coupling, zero-point motion or temperature.", "known_errors": "Values of this sort haven't been checked against measurements. In a few tests, a finer k-mesh, a thicker slab or single points in a second code, our DFT code, moved a guest's change in the relaxed work by about 0.01 eV, or under 1% of its cell's work. A harder search of 9 random cases moved none by over 0.01 eV. Those forms are included, but a face, or a guest on a site, may have a lower one too. The changes in the rigid work and the traction depend far more on the guest's form, and on how it lies to the cut: with N in AlN, two equally low forms give the first as 0.0 and −1.0 eV. ", "doubts": ["Some of these results are doubtful; see the notes after them."], "change_in_the_relaxed_work_eV_per_guest": {"r2SCAN": -1.26, "PBEsol": -1.27, "r2SCAN+rVV10": -1.31, "HSE06": -1.31}, "agreement_on_that_change": "The methods agree on the sign. They span 0.05 eV, or 4% of their mean size.", "change_in_the_relaxed_work_percent": {"r2SCAN": -75.2, "PBEsol": -76.8, "r2SCAN+rVV10": -73.1, "HSE06": -75.5}, "change_in_the_rigid_work_eV_per_guest": {"r2SCAN": -1.35, "PBEsol": -1.35, "r2SCAN+rVV10": -1.38}, "change_in_the_peak_traction_percent": {"r2SCAN": -89.1, "PBEsol": -88.9, "r2SCAN+rVV10": -87.6}, "agreement_on_the_traction's_change": "The methods agree on the sign. They span 1.5 percentage points, or 2% of their mean size.", "relaxed_work_of_separation_J_per_m2": {"with_guests": {"r2SCAN": 1.517, "PBEsol": 1.396, "r2SCAN+rVV10": 1.757, "HSE06": 1.551}, "clean": {"r2SCAN": 6.12, "PBEsol": 6.02, "r2SCAN+rVV10": 6.53, "HSE06": 6.33}}, "peak_traction_GPa": {"with_guests": {"r2SCAN": 4.93, "PBEsol": 4.76, "r2SCAN+rVV10": 5.71}, "clean": {"r2SCAN": 45.1, "PBEsol": 43.0, "r2SCAN+rVV10": 46.2}}, "cut": {"bonds_broken_in_the_cell": "1 Ga–N of 1.96 Å", "outermost_atoms": "1 Ga on the upper face and 1 N on the lower", "gap_between_its_atomic_planes_ang": 1.96}, "perfect_crystal_r2SCAN": {"space_group": "P6_3mc (186)", "conventional_cell_to_which_the_indices_refer": {"a_ang": 3.187, "c_ang": 5.192, "gamma": 120.0}, "gap_eV": 2.31, "atoms": [{"element": "N", "neighbours_ang": "4 Ga at 1.950", "bader_charge_e": -1.63}, {"element": "Ga", "neighbours_ang": "4 N at 1.950", "bader_charge_e": 1.63}]}, "guest_in_the_crystal_r2SCAN": {"guests": [{"distance_from_the_cut's_middle_ang": 0.96, "neighbours_ang": "1 N at 1.025, 2 H at 2.270, 1 H at 2.309", "bader_charge_e": 0.45}, {"distance_from_the_cut's_middle_ang": 0.39, "neighbours_ang": "1 Ga at 1.589, 2 H at 2.270, 1 H at 2.309", "bader_charge_e": -0.46}], "expansion_along_the_normal_on_the_coarser_mesh_ang": 2.02, "gap_eV": 1.83, "starts_on_the_coarser_mesh": [{"start": "one of the search's", "ended": "as the one given"}, {"start": "one of the search's", "energy_eV": 0.04, "guests": [{"distance_from_the_cut's_middle_ang": 1.11, "neighbours_ang": "1 N at 1.035, 1 H at 1.671"}, {"distance_from_the_cut's_middle_ang": 0.56, "neighbours_ang": "1 Ga at 1.586, 1 H at 1.671"}]}, {"start": "a shake of the best", "energy_eV": 0.0}], "structure": {"cell_ang": [[3.187, 0.0, 0.0], [1.594, 2.76, 0.0], [0.0, 0.0, 17.591]], "atoms_ang": ["N -3.069 0.143 1.894", "Ga -1.476 -0.777 2.494", "N -1.487 -0.770 4.425", "Ga -1.489 1.071 5.103", "N -1.489 1.071 7.033", "Ga -1.489 -0.769 7.705", "N -1.495 -0.766 9.635", "Ga -1.496 1.075 10.308", "N -1.497 1.076 12.239", "Ga -1.498 -0.764 12.913", "N -1.498 -0.764 14.843", "Ga -1.498 1.076 15.521", "H 3.308 0.141 0.869", "H -1.501 1.078 17.110"]}}, "guest_on_a_face_r2SCAN": {"guests": [{"face": "lower", "height_over_the_host's_outermost_atom_ang": 1.02, "neighbours_ang": "1 N at 1.022", "bader_charge_e": 0.36}, {"face": "upper", "height_over_the_host's_outermost_atom_ang": 1.54, "neighbours_ang": "1 Ga at 1.544", "bader_charge_e": -0.33}], "slab_gap_eV": 0.0, "work_function_eV": {"upper_face": 7.88, "lower_face": 2.18}, "starts_on_the_coarser_mesh": [{"start": "one of the search's", "energy_eV": 0.04, "guests": [{"face": "lower", "height_over_the_host's_outermost_atom_ang": 1.02, "neighbours_ang": "1 N at 1.022"}, {"face": "upper", "height_over_the_host's_outermost_atom_ang": 1.55, "neighbours_ang": "1 Ga at 1.546"}]}, {"start": "one of the search's", "energy_eV": 0.01, "guests": [{"face": "lower", "height_over_the_host's_outermost_atom_ang": 1.02, "neighbours_ang": "1 N at 1.022"}, {"face": "upper", "height_over_the_host's_outermost_atom_ang": 1.54, "neighbours_ang": "1 Ga at 1.544"}]}, {"start": "one of the search's", "energy_eV": 0.02, "guests": [{"face": "lower", "height_over_the_host's_outermost_atom_ang": 1.02, "neighbours_ang": "1 N at 1.022"}, {"face": "upper", "height_over_the_host's_outermost_atom_ang": 1.54, "neighbours_ang": "1 Ga at 1.544"}]}, {"start": "a shake of the best", "energy_eV": 0.01, "guests": [{"face": "lower", "height_over_the_host's_outermost_atom_ang": 1.02, "neighbours_ang": "1 N at 1.022"}, {"face": "upper", "height_over_the_host's_outermost_atom_ang": 1.54, "neighbours_ang": "1 Ga at 1.544"}]}, {"start": "the parted crystal", "ended": "as the one given"}, {"start": "a shake of the best", "energy_eV": 0.0}], "structure": {"cell_ang": [[3.187, 0.0, 0.0], [1.594, 2.76, 0.0], [0.0, 0.0, 28.7]], "atoms_ang": ["N -3.073 0.145 7.223", "Ga -1.479 -0.775 7.884", "N -1.488 -0.770 9.785", "Ga -1.489 1.071 10.503", "N -1.489 1.071 12.414", "Ga -1.489 -0.769 13.086", "N -1.495 -0.766 15.017", "Ga -1.496 1.075 15.689", "N -1.495 1.074 17.595", "Ga -1.495 -0.766 18.309", "N -1.494 -0.767 20.207", "Ga -1.494 1.074 20.967", "H 3.302 0.145 6.201", "H -1.492 1.072 22.511"]}}, "clean_slab_r2SCAN": {"slab_gap_eV": 0.0, "work_function_eV": {"upper_face": 4.23, "lower_face": 5.58}, "moment_muB_per_cell": 1.3, "largest_move_from_the_crystal's_sites_ang": 0.18}, "rigid_opening_with_guests_r2SCAN": {"columns": ["opening_ang", "energy_J_per_m2", "traction_GPa", "gap_eV"], "rows": ["0 | 0.0 | 0.22 | 1.83", "0.25 | 0.042 | 3.23 | 1.61", "0.45 | 0.107 | 3.97 | 1.4", "0.65 | 0.193 | 4.7 | 1.18", "0.9 | 0.311 | 4.93 | 0.89", "1.4 | 0.55 | 4.71 | 0.31", "2.2 | 0.86 | 2.87 | 0.0", "apart | 1.722 | – | 0.0"]}, "rigid_opening_clean_r2SCAN": {"columns": ["opening_ang", "energy_J_per_m2", "traction_GPa", "gap_eV", "largest_moment_muB"], "rows": ["0 | 0.0 | -0.03 | 2.31 | –", "0.25 | 0.55 | 37.0 | 1.8 | –", "0.45 | 1.382 | 44.9 | 1.2 | –", "0.53 | 1.74 | 45.1 | 0.96 | –", "0.65 | 2.276 | 44.6 | 0.63 | –", "0.9 | 3.328 | 39.1 | 0.0 | –", "1.4 | 4.967 | 26.0 | 0.0 | –", "2.2 | 6.128 | 7.45 | 0.0 | 0.39", "apart | 6.632 | – | 0.0 | 0.47"]}, "notes_on_the_results": {"doubts": ["Up to an opening of 0.9 Å the work of r²SCAN's tractions is 0.33 J/m², but its energy rose by 0.31. The two should agree, unless the state changes between the points.", "The clean slab's relaxation reaches its held middle, whose bonds changed by up to 1.4% and whose forces reach 0.7 eV/Å. So a thicker slab may give a lower work.", "The clean slab relaxed without the dipole correction, though its faces' levels differ by 1.4 eV. With it its ions would move a little, and those levels with them.", "The cut's two faces differ, and charge or a field can pass between them through so thin a slab. The work may then depend on its thickness. The rigid cut has no gap, as is usual for a polar cut, whose work may be much lower with a stepped cut in a larger cell than was searched.", "The guests by themselves part the crystal by 2.0 Å, so the work is only what is left of it. A work under about 0.02 J/m², or a traction under about 0.5 GPa, is within its error of zero."]}, "run_times": ["r²SCAN relaxation of the crystal, in VASP (4 atoms): 266 s on 16 vCPUs (AMD EPYC).", "a search of cuts and their faces on the learned potential PET-MAD (12 atoms): 122 s on 16 vCPUs (AMD EPYC).", "r²SCAN relaxation of a slab, in VASP, 7 runs (12 to 14 atoms): 334 to 1,932 s each on 16 vCPUs (AMD EPYC, Intel Xeon).", "r²SCAN relaxation of a slab, from a shake, in VASP, 3 runs (12 to 14 atoms): 865 to 5,305 s each on 16 vCPUs (AMD EPYC).", "a search of faces in a wider cell on the learned potential PET-MAD (12 atoms): 182 s on 16 vCPUs (AMD EPYC).", "r²SCAN trial of moments, in VASP, 12 runs (12 to 14 atoms): 204 to 1,194 s each on 16 vCPUs (AMD EPYC, Intel Xeon).", "a search of a guest's sites on the learned potential PET-MAD, 2 runs (12 atoms): 109 to 141 s each on 16 vCPUs (AMD EPYC).", "r²SCAN single point of the closed cell, in VASP, 5 runs (12 to 14 atoms): 32 to 279 s each on 16 vCPUs (AMD EPYC, Intel Xeon).", "r²SCAN single point of a slab, in VASP, 9 runs (12 to 14 atoms): 88 to 2,150 s each on 16 vCPUs (AMD EPYC, Intel Xeon).", "r²SCAN single point of a partly opened cut, in VASP, 13 runs (12 to 14 atoms): 97 to 647 s each on 16 vCPUs (AMD EPYC, Intel Xeon).", "PBEsol relaxation of the crystal, in VASP (4 atoms): 34 s on 16 vCPUs (AMD EPYC).", "PBEsol single point of the closed cell, in VASP, 2 runs (12 to 14 atoms): 47 to 98 s each on 16 vCPUs (AMD EPYC).", "PBEsol single point of a slab, in VASP, 5 runs (12 to 14 atoms): 108 to 274 s each on 16 vCPUs (AMD EPYC, Intel Xeon).", "PBEsol single point of a partly opened cut, in VASP, 2 runs (12 to 14 atoms): 39 to 80 s each on 16 vCPUs (Intel Xeon).", "r²SCAN+rVV10 single point of the closed cell, in VASP, 2 runs (12 to 14 atoms): 116 to 393 s each on 16 vCPUs (AMD EPYC).", "r²SCAN+rVV10 single point of a slab, in VASP, 5 runs (12 to 14 atoms): 353 to 1,189 s each on 16 vCPUs (AMD EPYC, Intel Xeon).", "r²SCAN+rVV10 single point of a partly opened cut, in VASP, 2 runs (12 to 14 atoms): 195 to 496 s each on 16 vCPUs (AMD EPYC, Intel Xeon).", "HSE06 single point of the closed cell, in VASP, 2 runs (12 to 14 atoms): 348 to 774 s each on 32 vCPUs (AMD EPYC).", "HSE06 single point of a slab, in VASP, 3 runs (12 to 14 atoms): 1,357 to 2,361 s each on 32 vCPUs (AMD EPYC).", "a search of a guest's sites in the crystal on the learned potential PET-MAD (12 atoms): 98 s on 16 vCPUs (Intel Xeon).", "r²SCAN relaxation of the crystal with its guest, in VASP, 2 runs (14 atoms): 186 to 274 s each on 16 vCPUs (Intel Xeon).", "r²SCAN relaxation of the crystal with its guest, from a shake, in VASP (14 atoms): 766 s on 16 vCPUs (AMD EPYC)."]}